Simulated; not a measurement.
{"title": "Ordered monolayers of R–OH (R = octadecyl) on bare Ir(111)", "method": "Plane-wave PAW DFT in VASP 6.6.1, at 0 K with no vibrations. rev-vdW-DF2 relaxed the structures, and r²SCAN+rVV10, optB88-vdW and BEEF-vdW are single points on those. The three vdW-DFs use VASP's recommended PAW datasets at 500 eV, and r²SCAN+rVV10 harder ones at 600 eV. The single points have real-space projectors, a dipole correction and on a metal a finer mesh of k-points than the relaxations. Smearing is Gaussian, of 0.15 eV on a metal and otherwise 0.03, and energies are extrapolated to none. At each density, rigid molecules with extended chains were packed from random starts, the learned potential PET-MAD-S with D3 relaxed and varied the best of those, and DFT relaxed the lowest few. The free molecule is the lowest of up to four conformers, with its chain extended.", "known_errors": "This kind of calculation missed our marks against measured monolayers, each of which was compared at its measured density, or else at the one with the lowest energy per molecule. For 33 layers the change of work function was off by 0.5 to 0.6 eV (69 to 87%, by the functional), mostly too negative, which is about as poor as guessing one value. Only 8 of those were measured from a clean face, and there rev-vdW-DF2 was off by 0.4 eV (56%). The tilts of 22 were off by 23° (109%), mostly too large. The thicknesses of 13 were off by 18%, and the densities of 18 by 19%, both mostly too small. The energies are unchecked. A second, harder search of 55 random layers found a packing over 0.1 eV lower for 3 of them, by up to 0.3 eV (16%). It moved their changes of work function, which depend strongly on the packing, by about 0.14 eV (12%) on average, and by up to 1.6 eV. Finer k-points moved 16 layers' energies by at most 0.02 eV (0.3% on average). The layer is a perfect crystal with at most three molecules in its cell, on a flat face. So small a cell can space the heads unevenly, which overstates a layer's crowding. A real layer has disordered chains, domains and pinholes, and may rebuild the face, as thiolates do on Cu, Ag and Au by binding adatoms. The search started from the stated form of the head, with acidic protons free to move, so another form may be lower. No barrier to forming the layer, or to its falling apart, was calculated. The energies leave out the entropy that a gas loses on binding, and any solvent, so they don't by themselves say which density forms. ", "face": {"name": "bare Ir(111)", "made": "The slab was cut from the bulk crystal, with 4 atomic layers. The lowest 2 are held at the bulk's places. It keeps the lattice constants of r²SCAN+rVV10, and was relaxed again in each layer's own cell."}, "molecule": {"formula": "C₁₈H₃₈O", "smiles": "OCCCCCCCCCCCCCCCCCC", "R": "octadecyl"}, "equation": "R–OH → RO* + ½ H₂", "notation": "* marks what is on the face, and a negative energy is downhill from the clean face and the gas. A tilt is from the face's normal, and the thickness runs from the clean face's highest atom to each molecule's highest, both other than H, and is averaged over the cell's molecules. The change of work function is that of the vacuum level over the face, against that under the slab.", "layers": [{"molecules_per_nm²": 5.24, "area_per_molecule_Å²": 19.1, "molecules_in_the_cell": 1, "k_points": "10×10", "energy_of_the_equation_per_molecule_eV": {"rev-vdW-DF2": -1.36, "r²SCAN+rVV10": -1.36, "optB88-vdW": -2.0}, "energy_per_area_in_rev-vdW-DF2_eV_per_nm²": -7.1, "change_of_work_function_eV": {"rev-vdW-DF2": -1.24, "r²SCAN+rVV10": -1.14, "optB88-vdW": -1.17, "BEEF-vdW": -1.02}, "work_function_of_the_clean_slab_eV": {"rev-vdW-DF2": 5.79, "r²SCAN+rVV10": 5.64, "optB88-vdW": 5.77, "BEEF-vdW": 5.72}, "tilt_of_each_tail_degrees": [2], "thickness_Å": 24.6, "gauche_bonds_within_the_cell's_tails": 0, "each_molecule's_bonds_to_the_face_Å": ["O–Ir 1.98"], "packings_relaxed_with_the_potential": 51, "DFT's_other_packings_above_it_eV_per_molecule": [0.02, 0.11]}, {"molecules_per_nm²": 4.49, "area_per_molecule_Å²": 22.3, "molecules_in_the_cell": 2, "k_points": "5×9", "energy_of_the_equation_per_molecule_eV": {"rev-vdW-DF2": -1.48, "r²SCAN+rVV10": -1.59, "optB88-vdW": -2.11}, "energy_per_area_in_rev-vdW-DF2_eV_per_nm²": -6.6, "change_of_work_function_eV": {"rev-vdW-DF2": -1.72, "r²SCAN+rVV10": -1.65, "optB88-vdW": -1.66, "BEEF-vdW": -1.55}, "work_function_of_the_clean_slab_eV": {"rev-vdW-DF2": 5.79, "r²SCAN+rVV10": 5.64, "optB88-vdW": 5.77, "BEEF-vdW": 5.72}, "tilt_of_each_tail_degrees": [40, 40], "thickness_Å": 19.5, "gauche_bonds_within_the_cell's_tails": 0, "each_molecule's_bonds_to_the_face_Å": ["O–Ir 2.18, O–Ir 2.22, O–Ir 2.22", "O–Ir 2.01"], "packings_relaxed_with_the_potential": 80, "DFT's_other_packings_above_it_eV_per_molecule": [0.01, 0.04]}, {"molecules_per_nm²": 3.93, "area_per_molecule_Å²": 25.5, "molecules_in_the_cell": 1, "k_points": "9×9", "energy_of_the_equation_per_molecule_eV": {"rev-vdW-DF2": -1.55, "r²SCAN+rVV10": -1.65, "optB88-vdW": -2.18}, "energy_per_area_in_rev-vdW-DF2_eV_per_nm²": -6.1, "change_of_work_function_eV": {"rev-vdW-DF2": -1.29, "r²SCAN+rVV10": -1.22, "optB88-vdW": -1.22, "BEEF-vdW": -1.09}, "work_function_of_the_clean_slab_eV": {"rev-vdW-DF2": 5.78, "r²SCAN+rVV10": 5.63, "optB88-vdW": 5.77, "BEEF-vdW": 5.71}, "tilt_of_each_tail_degrees": [47], "thickness_Å": 17.2, "gauche_bonds_within_the_cell's_tails": 0, "each_molecule's_bonds_to_the_face_Å": ["O–Ir 2.01"], "packings_relaxed_with_the_potential": 59, "DFT's_other_packings_above_it_eV_per_molecule": [0.02, 0.07]}], "between_the_densities": {"molecules_per_nm²_with_the_lowest_energy_per_molecule": {"rev-vdW-DF2": 3.93, "r²SCAN+rVV10": 3.93, "optB88-vdW": 3.93, "BEEF-vdW": 5.24}, "one_density_is_within_0.05_eV_of_the_lowest_in_every_method": false, "energy_of_each_added_molecule_eV": {"from 3.93 to 4.49 per nm²": {"rev-vdW-DF2": -0.9, "r²SCAN+rVV10": -1.2, "optB88-vdW": -1.6, "BEEF-vdW": -0.3}, "from 4.49 to 5.24 per nm²": {"rev-vdW-DF2": -0.7, "r²SCAN+rVV10": 0.0, "optB88-vdW": -1.3, "BEEF-vdW": -3.1}}, "note": "An added molecule's energy is a small difference between two layers, which magnifies their errors several times."}, "structure_of_one_layer": {"molecules_per_nm²": 4.49, "cell_Å": [[-9.488, -2.348, 0.0], [0.0, -4.695, 0.0], [0.0, 0.0, 48.0]], "atoms_Å": ["Ir -2.71 -3.13 1.00 held", "Ir -1.36 -3.91 3.21 held", "Ir -0.03 -4.71 5.45", "Ir -8.15 -3.14 7.62", "Ir 0.00 -3.13 1.00 held", "Ir -8.13 -6.26 3.21 held", "Ir -6.77 -2.36 5.42", "Ir -5.45 -3.14 7.70", "Ir -1.36 -0.78 1.00 held", "Ir 0.00 -1.57 3.21 held", "Ir -8.13 -4.70 5.41", "Ir -6.80 -5.48 7.60", "Ir -6.78 -5.48 1.00 held", "Ir -5.42 -1.57 3.21 held", "Ir -4.08 -2.35 5.43", "Ir -2.70 -3.15 7.62", "Ir -8.13 -3.13 1.00 held", "Ir -6.78 -3.91 3.21 held", "Ir -5.41 -4.69 5.48", "Ir -4.10 -5.47 7.62", "Ir -5.42 -3.13 1.00 held", "Ir -4.07 -3.91 3.21 held", "Ir -2.71 -4.67 5.44", "Ir -1.31 -0.77 7.64", "Ir -4.07 -5.48 1.00 held", "Ir -2.71 -1.57 3.21 held", "Ir -1.36 -2.34 5.40", "Ir 0.03 -3.14 7.62", "O -2.71 -1.60 9.15", "C -2.73 -1.76 10.59", "C -1.53 -2.56 11.07", "C -1.61 -2.90 12.56", "C -0.46 -3.79 13.04", "C -0.59 -4.19 14.51", "C 0.53 -5.10 15.01", "C 0.38 -5.51 16.47", "C 1.50 -6.43 16.98", "C 1.34 -6.84 18.44", "C 2.46 -7.75 18.95", "C 2.30 -8.16 20.41", "C 3.42 -9.06 20.93", "C 3.25 -9.47 22.39", "C 4.37 -10.37 22.91", "C 4.19 -10.78 24.37", "C 5.32 -11.65 24.92", "C 5.12 -12.05 26.39", "C 6.27 -12.89 26.93", "H -3.68 -2.27 10.82", "H -2.74 -0.74 11.03", "H -1.48 -3.49 10.47", "H -0.59 -2.01 10.84", "H -2.57 -3.42 12.76", "H -1.63 -1.97 13.16", "H -0.42 -4.70 12.41", "H 0.50 -3.27 12.88", "H -1.56 -4.70 14.66", "H -0.63 -3.28 15.14", "H 0.58 -6.01 14.38", "H 1.51 -4.59 14.87", "H 0.33 -4.61 17.11", "H -0.60 -6.02 16.61", "H 2.47 -5.92 16.85", "H 1.54 -7.33 16.35", "H 0.36 -7.35 18.57", "H 1.29 -5.93 19.08", "H 2.51 -8.66 18.32", "H 3.43 -7.24 18.82", "H 1.32 -8.68 20.55", "H 2.24 -7.25 21.05", "H 3.47 -9.97 20.29", "H 4.39 -8.55 20.80", "H 3.19 -8.56 23.02", "H 2.28 -9.99 22.52", "H 5.34 -9.85 22.79", "H 4.44 -11.28 22.28", "H 4.11 -9.86 25.00", "H 3.22 -11.31 24.49", "H 5.41 -12.57 24.30", "H 6.28 -11.12 24.81", "H 5.00 -11.14 27.00", "H 4.17 -12.61 26.49", "H 6.40 -13.81 26.35", "H 6.11 -13.18 27.98", "H 7.22 -12.33 26.89", "O -5.47 -3.32 9.70", "C -6.56 -2.82 10.45", "C -6.82 -3.70 11.66", "C -5.56 -4.03 12.46", "C -5.84 -4.95 13.64", "C -4.58 -5.38 14.39", "C -4.86 -6.30 15.57", "C -3.60 -6.73 16.31", "C -3.89 -7.65 17.50", "C -2.64 -8.07 18.26", "C -2.94 -8.98 19.45", "C -1.69 -9.39 20.23", "C -1.99 -10.30 21.42", "C -0.75 -10.71 22.20", "C -1.05 -11.60 23.40", "C 0.21 -12.01 24.17", "C -0.08 -12.90 25.38", "C 1.18 -13.32 26.14", "C 0.89 -14.18 27.37", "H -7.50 -2.80 9.82", "H -6.37 -1.76 10.72", "H -7.56 -3.19 12.31", "H -7.29 -4.64 11.32", "H -5.09 -3.10 12.82", "H -4.83 -4.51 11.78", "H -6.54 -4.46 14.35", "H -6.37 -5.86 13.28", "H -4.05 -4.48 14.75", "H -3.89 -5.88 13.68", "H -5.55 -5.80 16.27", "H -5.40 -7.20 15.21", "H -2.91 -7.24 15.61", "H -3.07 -5.83 16.67", "H -4.43 -8.55 17.14", "H -4.59 -7.14 18.19", "H -2.11 -7.17 18.61", "H -1.94 -8.58 17.57", "H -3.64 -8.47 20.13", "H -3.47 -9.89 19.09", "H -1.16 -8.49 20.58", "H -0.99 -9.91 19.54", "H -2.70 -9.78 22.10", "H -2.52 -11.21 21.07", "H -0.04 -11.22 21.52", "H -0.22 -9.80 22.55", "H -1.58 -12.51 23.06", "H -1.75 -11.08 24.08", "H 0.90 -12.54 23.49", "H 0.74 -11.10 24.51", "H -0.77 -12.37 26.07", "H -0.63 -13.81 25.05", "H 1.85 -13.87 25.45", "H 1.73 -12.41 26.44", "H 0.26 -13.63 28.10", "H 1.82 -14.48 27.88", "H 0.35 -15.10 27.09"]}, "run_times": ["rev-vdW-DF2 relaxation of a molecule in VASP, with the learned potential PET-MAD-S choosing the steps, 2 runs (57 atoms): 377 to 434 s each on 32 vCPUs (AMD EPYC).", "single points of a molecule in VASP, in rev-vdW-DF2, optB88-vdW, BEEF-vdW (57 atoms): 462 s on 32 vCPUs (AMD EPYC).", "single points of a molecule in VASP, in r²SCAN+rVV10 (57 atoms): 810 s on 32 vCPUs (AMD EPYC).", "rev-vdW-DF2 relaxation of a molecule in VASP, with the learned potential PET-MAD-S choosing the steps (2 atoms): 160 s on 8 vCPUs (AMD EPYC).", "single points of a molecule in VASP, in rev-vdW-DF2, optB88-vdW, BEEF-vdW (2 atoms): 206 s on 8 vCPUs (AMD EPYC).", "single points of a molecule in VASP, in r²SCAN+rVV10 (2 atoms): 183 s on 8 vCPUs (AMD EPYC).", "search over packings with the learned potential PET-MAD-S and D3, 2 runs (68 to 72 atoms): 210 to 276 s each on 16 vCPUs (AMD EPYC).", "rev-vdW-DF2 relaxation in VASP, with the learned potential PET-MAD-S choosing the steps, 9 runs (68 to 140 atoms): 1,113 to 6,768 s each on 32 vCPUs (AMD EPYC, Intel Xeon).", "rev-vdW-DF2 relaxation in VASP, with the learned potential PET-MAD-S choosing the steps, 7 runs (12 to 28 atoms): 668 to 2,943 s each on 16 vCPUs (AMD EPYC).", "single points in VASP, in rev-vdW-DF2, optB88-vdW, BEEF-vdW, 4 runs (68 to 140 atoms): 1,823 to 5,218 s each on 32 vCPUs (AMD EPYC, Intel Xeon).", "single points in VASP, in r²SCAN+rVV10, 6 runs (12 to 140 atoms): 1,765 to 8,263 s each on 32 vCPUs (AMD EPYC, Intel Xeon).", "single points in VASP, in rev-vdW-DF2, with spin, 3 runs (68 to 140 atoms): 940 to 2,231 s each on 32 vCPUs (AMD EPYC).", "single points in VASP, in rev-vdW-DF2, optB88-vdW, BEEF-vdW, 4 runs (12 to 28 atoms): 1,674 to 3,533 s each on 16 vCPUs (AMD EPYC).", "search over packings with the learned potential PET-MAD-S and D3 (140 atoms): 697 s on 32 vCPUs (Intel Xeon)."]}